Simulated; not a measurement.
{"material": "Fm-3m Li₃Sb(110) on F-43m ScPdSb(110)", "family": "junctions of semiconductors and insulators", "design": {"substrate": "ScPdSb", "film": "Li3Sb", "fit": 1}, "method": "One abrupt interface between two stoichiometric slabs in vacuum, at 0 K, with the film strained to the substrate. Indices are on the axes of each space group's standard setting. Each crystal was relaxed beforehand in r²SCAN+rVV10 in VASP. The learned potential PET-MAD ranked its faces and endings, and with D3 chose the arrangement, and but for magnetic metals and some other magnets set the film's thinning and inner displacements and each slab's far face, which DFT holds as they are. r²SCAN+rVV10 in our DFT code (PAW, 480 eV, dipole correction) relaxed up to 6 Å on each side of the interface, and the same atoms of each slab alone, for up to three pairs of endings. The values are those of the pair with the highest work of separation less the cost of its two cuts, which is the potential's less what the bare slabs gain in DFT. Band edges are those of the unstrained bulk crystals in HSE06, plus any spin–orbit shift from r²SCAN in VASP, lined up by the atoms' potentials in each slab's middle, and followed to the interface along any field there.", "check_against_measurements": {"summary": "The valence offsets were compared with published measurements on 103 pairs, whatever face was measured, and the conduction offsets on 40, many of them derived from measured gaps. They were 0.91 and 0.93 eV off (root mean square). Half of the valence offsets were within 0.38 eV, but 19 missed by over 1 eV, and the worst by 3.9 eV. Sorted afterwards, those with a face that is said to be made neutral by a partly filled plane, or with a warning of a field, did no better than predicting no change, and those with a gap of over 6 eV were about 1.2 eV off. The work and the dipole are unchecked. About a fifth of the library was added after this comparison: most of its magnets, ordered alloys and semimetals, every crystal of over 24 atoms, and those with Pr, Nd or a noble gas.", "properties": {"valence offset": {"bar": "missed, with a mean error in a change of 0.92 eV, against a bar of 0.35 and 1.76 for predicting no change", "least_change_taken_as_resolved": "0.95 eV"}, "conduction offset": {"bar": "missed, with a mean error in a change of 0.70 eV, against a bar of 0.35 and 1.42 for predicting no change", "least_change_taken_as_resolved": "0.95 eV"}}}, "known_limit": "Our DFT code often warns that a k-mesh, which is shifted off Γ, lacks the crystal's symmetry. For 107 bulk crystals with that warning, the HSE06 gaps were within 0.1 eV of VASP's. Its effect on the slabs is untested.", "warnings": ["Nothing tests how far the two crystals would react in time, or whether this interface could be grown. Other faces, endings or oxygen contents can give very different values."], "substrate": {"formula": "ScPdSb", "space_group": "F-43m", "lattice_lengths_A": [6.328, 6.328, 6.328], "face": "(110)", "cells_in_the_ending": 1, "outer_planes_before_relaxing": "ScPdSb, ScPdSb at 2.2 Å", "on_the_relaxed_bare_face": "each element's outermost atom lies at a depth of 0.0 Å for Sb, 0.3 Å for Sc and 0.3 Å for Pd", "hse06_gap_eV": 0.4, "r2scan_rvv10_gap_without_spin_orbit_coupling_eV": 0.33, "spin_orbit_coupling_included": true, "bare_ionisation_energy_eV": 3.99, "bare_electron_affinity_eV": 3.59}, "film": {"formula": "Li3Sb", "space_group": "Fm-3m", "lattice_lengths_A": [6.526, 6.526, 6.526], "face": "(110)", "cells_in_the_ending": 1, "outer_planes_before_relaxing": "Li₃Sb, Li₃Sb at 2.3 Å", "on_the_relaxed_bare_face": "each element's outermost atom lies at a depth of 0.0 Å for Li and 0.1 Å for Sb", "note": "The lattice lengths are the unstrained crystal's, and the bare levels the strained film's.", "hse06_gap_eV": 1.03, "r2scan_rvv10_gap_without_spin_orbit_coupling_eV": 1.08, "spin_orbit_coupling_included": true, "bare_ionisation_energy_eV": 4.21, "bare_electron_affinity_eV": 3.19}, "fit": "1 cell of Li₃Sb(110) on 1 of ScPdSb(110), with [1-10] along [1-10], in 28.3 Å² and 70 atoms; the film is strained by −3.0% and −3.0% in the plane and +0.3% along its normal", "values": {"valence_offset_eV": -0.45, "conduction_offset_eV": 0.18, "work_of_separation_J_per_m2": 1.95, "shortest_distance_across_A": 2.63, "interface_dipole_eV": -0.23, "alignment": "straddling (type I), with the lower conduction edge in ScPdSb and the higher valence edge in ScPdSb"}, "standard_errors": {}, "definitions": {"valence_offset_eV": "The film's valence edge less the substrate's.", "conduction_offset_eV": "The film's conduction edge less the substrate's.", "work_of_separation_J_per_m2": "The energy to part the interface into two relaxed slabs, with the film still strained.", "shortest_distance_across_A": "The shortest distance between an atom of the substrate and one of the film.", "interface_dipole_eV": "How far joining raises the film's levels against the substrate's, from where a common vacuum level puts them."}, "search": ["the learned potential PET-MAD, with D3's dispersion, relaxed 32 placings, and has a work of separation of 2.12 J/m² for this one", "ScPdSb ends, before relaxing and in one cell of its face, in ScPdSb, ScPdSb at 2.2 Å", "Li₃Sb ends, before relaxing and in one cell of its face, in Li₃Sb, Li₃Sb at 2.3 Å"], "other_endings": [], "bonding": "shortest distance across 2.63 Å (Li–Pd, the film's atom first); contacts within 1.17 times their covalent radii and 0.7 Å of both atoms' shortest: Li–Pd 3.5 per nm² at 2.63 Å, Sb–Pd 3.5 per nm² at 2.78 Å, Li–Sb 14.1 per nm² at 2.80–2.96 Å, Li–Sc 7.1 per nm² at 2.97–3.01 Å, Sb–Sc 7.1 per nm² at 3.21 Å", "structure": {"cell_A": [[4.475, 0.0, 0.0], [0.0, 6.328, 0.0], [0.0, 0.0, 57.6]], "symbols": "Sc Pd Sb Sc Pd Sb Sc Pd Sb Sc Pd Sb Sc Pd Sb Sc Pd Sb Sc Pd Sb Sc Pd Sb Sc Pd Sb Sc Pd Sb Li Li Li Sb Li Li Li Sb Li Li Li Sb Li Li Li Sb Li Li Li Sb Li Li Li Sb Li Li Li Sb Li Li Li Sb Li Li Li Sb Li Li Li Sb", "substrate_atoms": 30, "positions_from_the_learned_potential_A": [[2.24, 3.11, 7.39], [0.01, 1.5, 7.37], [2.25, 6.23, 7.11], [0.0, 6.32, 9.47], [2.24, 4.74, 9.53], [0.0, 3.17, 9.49], [2.24, 3.16, 11.73], [0.0, 1.58, 11.73], [2.24, 0.0, 11.73], [0.0, 0.0, 13.97], [2.24, 4.75, 13.97], [0.0, 3.16, 13.97], [2.24, 3.16, 16.21], [0.0, 1.58, 16.21], [2.24, 0.0, 16.21], [0.0, 0.0, 18.45], [2.24, 4.75, 18.45], [0.0, 3.16, 18.45], [2.24, 3.16, 20.68], [0.0, 1.58, 20.68], [2.24, 0.0, 20.68], [0.0, 6.32, 22.9], [2.24, 4.75, 22.92], [0.0, 3.17, 22.9], [2.24, 3.16, 25.14], [4.47, 1.58, 25.11], [2.24, 6.32, 25.14], [0.0, 0.05, 27.33], [2.24, 4.74, 27.37], [4.47, 3.14, 27.35], [0.01, 6.28, 50.16], [2.25, 4.52, 50.49], [2.25, 1.72, 50.49], [0.01, 3.12, 50.44], [2.24, 3.12, 48.15], [0.01, 1.59, 48.12], [0.01, 4.65, 48.12], [2.24, 6.28, 48.22], [0.0, 6.28, 45.85], [2.24, 4.7, 45.85], [2.24, 1.54, 45.85], [0.0, 3.12, 45.85], [2.24, 3.12, 43.53], [0.0, 1.54, 43.53], [0.0, 4.7, 43.53], [2.24, 6.28, 43.53], [0.0, 6.28, 41.22], [2.24, 4.7, 41.22], [2.24, 1.54, 41.22], [0.0, 3.12, 41.22], [2.24, 3.12, 38.9], [0.0, 1.54, 38.9], [0.0, 4.7, 38.9], [2.24, 6.28, 38.9], [0.0, 6.28, 36.59], [2.24, 4.7, 36.59], [2.24, 1.54, 36.59], [0.0, 3.12, 36.59], [2.24, 3.12, 34.27], [0.0, 1.54, 34.27], [0.0, 4.7, 34.27], [2.24, 6.28, 34.27], [0.04, 6.24, 32.11], [2.26, 4.65, 31.88], [2.25, 1.59, 31.95], [0.02, 3.13, 32.05], [2.24, 2.75, 29.02], [4.47, 1.59, 29.86], [0.01, 4.61, 29.75], [2.24, 0.01, 29.61]], "relaxed_positions_A": [[2.24, 3.11, 7.39], [0.01, 1.5, 7.37], [2.25, 6.23, 7.11], [0.0, 6.32, 9.47], [2.24, 4.74, 9.53], [0.0, 3.17, 9.49], [2.24, 3.16, 11.73], [0.0, 1.58, 11.73], [2.24, 0.0, 11.73], [0.0, 0.0, 13.97], [2.24, 4.75, 13.97], [0.0, 3.16, 13.97], [2.24, 3.16, 16.21], [0.0, 1.58, 16.21], [2.24, 0.0, 16.21], [0.0, 0.0, 18.45], [2.24, 4.75, 18.45], [0.0, 3.16, 18.45], [2.24, 3.16, 20.68], [0.0, 1.58, 20.68], [2.24, 0.0, 20.68], [0.0, 6.32, 22.91], [2.24, 4.75, 22.92], [0.0, 3.17, 22.91], [2.24, 3.18, 25.16], [4.48, 1.57, 25.11], [2.24, 6.34, 25.15], [0.0, 0.05, 27.36], [2.24, 4.77, 27.35], [4.48, 3.13, 27.37], [0.01, 6.26, 50.26], [2.25, 4.5, 50.6], [2.25, 1.7, 50.6], [0.01, 3.11, 50.55], [2.25, 3.1, 48.26], [0.01, 1.58, 48.23], [0.01, 4.63, 48.23], [2.25, 6.27, 48.33], [0.01, 6.27, 45.96], [2.24, 4.68, 45.96], [2.24, 1.52, 45.96], [0.01, 3.1, 45.96], [2.24, 3.1, 43.64], [0.01, 1.52, 43.64], [0.01, 4.68, 43.64], [2.24, 6.27, 43.64], [0.01, 6.27, 41.33], [2.24, 4.68, 41.33], [2.24, 1.52, 41.33], [0.01, 3.1, 41.33], [2.24, 3.1, 39.01], [0.01, 1.52, 39.01], [0.01, 4.68, 39.01], [2.24, 6.27, 39.01], [0.01, 6.27, 36.7], [2.24, 4.68, 36.7], [2.24, 1.52, 36.7], [0.01, 3.1, 36.7], [2.24, 3.1, 34.38], [0.01, 1.52, 34.38], [0.01, 4.68, 34.38], [2.24, 6.27, 34.38], [0.02, 6.23, 32.18], [2.25, 4.64, 31.95], [2.25, 1.57, 32.02], [0.01, 3.11, 32.12], [2.24, 2.73, 29.0], [4.48, 1.59, 29.9], [0.01, 4.6, 29.79], [2.24, -0.01, 29.67]], "largest_force_eV_per_A": 0.016}, "run_times": ["structure search with the learned potential PET-MAD and D3 (70 atoms): 153 s on 16 vCPUs (Intel Xeon).", "r²SCAN+rVV10 potentials and edges of a bulk crystal in our DFT code, 2 runs (3 to 4 atoms): 6 to 10 s each on 16 vCPUs (AMD EPYC, Intel Xeon).", "HSE06 band edges of a bulk crystal in our DFT code, 2 runs (3 to 4 atoms): 6 to 9 s each on 16 vCPUs (AMD EPYC).", "r²SCAN+rVV10 relaxation of a slab in our DFT code, 3 runs (30 to 70 atoms): 32 to 358 s each on 16 vCPUs (AMD EPYC, Intel Xeon).", "r²SCAN+rVV10 single point of a slab in our DFT code, 3 runs (30 to 70 atoms): 24 to 157 s each on 16 vCPUs (AMD EPYC, Intel Xeon)."]}